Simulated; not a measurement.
{"formula": "SrCu4S3", "space_group": "Cmcm", "property": "effective masses", "method": {"name": "r²SCAN without spin–orbit coupling or phonons, as the bare bands' conductivity masses, averaged over each edge's carriers at 300 K", "program": "The DFT code and BoltzTraP2 26.3.1"}, "notes": ["A carrier's mass is the harmonic mean over directions.", "The distance to the next band is the least at one k-point, among the states within 0.1 eV of the edge.", "Coordinates of k are in the reciprocal axes of the conventional cell.", "The remaining notes are on the crystal's structure and ground state.", "r²SCAN puts Cu's and Ag's filled d levels too high, so such a compound's gap is typically 0.6 to 1.1 eV too narrow, and can close."], "caution": "Some of these results are doubtful; see the notes after them.", "values": {"electron_mass_mₑ": 0.31, "electron_masses_by_direction_mₑ": {"along c": 0.18, "along b": 0.42, "along a": 0.56}, "electron_density_of_states_mass_mₑ": 0.32, "effective_density_of_conduction_states_at_300_K_per_cm3": 4.6e+18, "conduction_bottom_at": "zone-boundary point k = (0, 1, 0)", "distance_to_the_next_conduction_band_eV": 1.28, "hole_mass_mₑ": 0.52, "hole_masses_by_direction_mₑ": {"along a": 0.21, "along c": 1.8, "along b": 2.1}, "hole_density_of_states_mass_mₑ": 0.86, "effective_density_of_valence_states_at_300_K_per_cm3": 2e+19, "valence_top_at": "Γ", "distance_to_the_next_valence_band_eV": 0.32}, "structure": {"cell": {"a": 3.881, "b": 14.119, "c": 9.963}, "sites": [["Sr", "4c", 0, 0.2443, 0.25], ["Cu", "8f", 0, 0.0018, 0.6263], ["Cu", "8f", 0, 0.4055, 0.5168], ["S", "4c", 0, 0.5666, 0.25], ["S", "8f", 0, 0.1549, 0.5595]], "relaxed_in": "r²SCAN", "starting_structure": "a guess, made by putting other elements into another crystal's structure, and relaxing or resizing it with learned potentials"}, "ground_state": {"method": "r²SCAN", "program": "dft", "energy_above_hull_meV_per_atom": 32, "magnetic_order": "none"}, "notes_on_the_results": {"notes": ["The gap of these bands, 0.19 eV, is well under HSE06's with spin–orbit coupling, 0.89, so a light band's mass is probably too light."], "on_the_method": {"known_error": "These bands' gap is far from HSE06's, which our tests don't cover, and a light band's mass can then be off by a factor of two or more."}}, "run_times": {"this_property": ["r²SCAN single point with band energies, 6 runs (16 atoms, 96 k-points): from 13 s (bands at 64 k-points) to 31 s (bands at 320 k-points) on 16 vCPUs (AMD EPYC), summing to 2.0 min.", "BoltzTraP2, band interpolation and Boltzmann transport (16 atoms, 5 bands, 499 irreducible k-points): 22 s on 4 vCPUs (AMD EPYC).", "Together these used 33 vCPU-minutes."]}}